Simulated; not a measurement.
{"series": "On chlorides, heavier halides and chlorinated surfaces, a metal atom takes 1 NH₃", "what_changes": "the surface", "about": "These values are gathered from the members' own records, and the series may have further members that aren't given here. A pair of members is compared in the methods that have both. The methods disagree on it if two put it in opposite orders, each by more than any stated margin, and it's otherwise too close to tell if one is within that margin. Signs are counted likewise. A percentage is null where the mean size is within the margin. Agreement between methods doesn't show that they're right.", "quantities": [{"quantity": "the energy to take up the last ligand, in eV"}, {"quantity": "the energy for the atom to leave with its ligands, in eV"}, {"quantity": "the energy of the whole removal from this site, in eV"}, {"quantity": "the energy of the whole removal from the bulk crystal, in eV", "methods_and_checks": ["A model of a step in thermal atomic layer etching. Materials and reagents are varied systematically, so this pair needn't be a known or workable etch. Each value is the energy of its equation's right side less the left, so a large positive one is a very unfavourable step. What isn't in square brackets is a gas. Each gas is the one written molecule, though some would condense or form dimers, as those of Al and Ga do strongly. Plane-wave PAW DFT, with no zero-point terms. Learned potentials proposed the structures, r²SCAN+rVV10 converged them, and any other method is a single point on those. RPBE has no dispersion term, so can put a state that dispersion binds, as it does a large adsorbed molecule, far too high. This sort of step hasn't been checked against measurements on surfaces. With two or more ligands on the atom, one search alone can miss a far lower form. "], "members": [{"member": "AgCl(100)", "note": "[Ag's share of the crystal] + NH₃ → AgCl(NH₃). It doesn't depend on the face. Its own record lists a doubt.", "r²SCAN+rVV10": 1.03, "HSE06-D3(BJ)": 1.08, "rev-vdW-DF2": 0.65, "RPBE": -0.08, "ωB97M-V": 1.06}, {"member": "CoCl₂(10-14)", "note": "[Co's share of the crystal] + NH₃ → CoCl₂(NH₃). It doesn't depend on the face.", "r²SCAN+rVV10": 1.07, "HSE06-D3(BJ)": 1.15, "rev-vdW-DF2": 0.75, "RPBE": -0.13, "ωB97M-V": 1.21}, {"member": "CoCl₂(10-14) with one added CoCl₂ unit", "note": "[Co's share of the crystal] + NH₃ → CoCl₂(NH₃). It doesn't depend on the face.", "r²SCAN+rVV10": 1.07, "HSE06-D3(BJ)": 1.15, "rev-vdW-DF2": 0.75, "RPBE": -0.13, "ωB97M-V": 1.21}, {"member": "CuBr(110)", "note": "[Cu's share of the crystal] + NH₃ → CuBr(NH₃). It doesn't depend on the face. Its own record lists a doubt.", "r²SCAN+rVV10": 0.6, "HSE06-D3(BJ)": 0.82, "rev-vdW-DF2": 0.35, "RPBE": -0.25, "ωB97M-V": 0.58}, {"member": "CuCl(110)", "note": "[Cu's share of the crystal] + NH₃ → CuCl(NH₃). It doesn't depend on the face. Its own record lists a doubt.", "r²SCAN+rVV10": 0.57, "rev-vdW-DF2": 0.3, "RPBE": -0.31, "ωB97M-V": 0.52}, {"member": "CuCl₂(001)", "note": "[Cu's share of the crystal] + NH₃ → CuCl₂(NH₃). It doesn't depend on the face.", "r²SCAN+rVV10": 0.67, "HSE06-D3(BJ)": 0.73, "rev-vdW-DF2": 0.5, "RPBE": -0.32}, {"member": "FeCl₂(10-14)", "note": "[Fe's share of the crystal] + NH₃ → FeCl₂(NH₃). It doesn't depend on the face. Its own record lists a doubt.", "r²SCAN+rVV10": 0.85, "HSE06-D3(BJ)": 1.04, "RPBE": -0.24}, {"member": "LaCl₃(10-10)", "note": "[La's share of the crystal] + NH₃ → LaCl₃(NH₃). It doesn't depend on the face.", "r²SCAN+rVV10": 2.23, "HSE06-D3(BJ)": 2.39, "rev-vdW-DF2": 1.99, "RPBE": 0.53, "ωB97M-V": 2.5}, {"member": "MgCl₂(10-14)", "note": "[Mg's share of the crystal] + NH₃ → MgCl₂(NH₃). It doesn't depend on the face.", "r²SCAN+rVV10": 1.39, "HSE06-D3(BJ)": 1.49, "rev-vdW-DF2": 1.21, "RPBE": 0.48, "ωB97M-V": 1.43}, {"member": "MnCl₂(10-14)", "note": "[Mn's share of the crystal] + NH₃ → MnCl₂(NH₃). It doesn't depend on the face.", "r²SCAN+rVV10": 1.22, "HSE06-D3(BJ)": 1.35, "rev-vdW-DF2": 0.93, "RPBE": 0.09, "ωB97M-V": 1.37}, {"member": "NiCl₂(10-14)", "note": "[Ni's share of the crystal] + NH₃ → NiCl₂(NH₃). It doesn't depend on the face.", "r²SCAN+rVV10": 1.3, "HSE06-D3(BJ)": 1.28, "rev-vdW-DF2": 0.99, "RPBE": 0.04, "ωB97M-V": 1.33}, {"member": "NiCl₂(10-14) with one added NiCl₂ unit", "note": "[Ni's share of the crystal] + NH₃ → NiCl₂(NH₃). It doesn't depend on the face.", "r²SCAN+rVV10": 1.3, "HSE06-D3(BJ)": 1.28, "rev-vdW-DF2": 0.99, "RPBE": 0.04, "ωB97M-V": 1.33}, {"member": "α-PdCl₂(110)", "note": "[Pd's share of the crystal] + NH₃ → PdCl₂(NH₃). It doesn't depend on the face.", "r²SCAN+rVV10": 1.26, "HSE06-D3(BJ)": 1.3, "rev-vdW-DF2": 1.1, "RPBE": 0.18}]}]}